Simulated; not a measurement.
{"material": "Fm-3m Co₂FeGa(110) on Fddd Sc₂Te₃(001)", "family": "metals on semiconductors and insulators", "design": {"substrate": "Sc2Te3", "film": "Co2FeGa", "fit": 1}, "method": "One abrupt interface between two stoichiometric slabs in vacuum, at 0 K, with the film strained to the substrate. Indices are on the axes of each space group's standard setting. Each crystal was relaxed beforehand in r²SCAN+rVV10 in VASP. The learned potential PET-MAD ranked its faces and endings, and with D3 chose the arrangement, and but for magnetic metals and some other magnets set the film's thinning and inner displacements and each slab's far face, which DFT holds as they are. r²SCAN+rVV10 in our DFT code (PAW, 480 eV, dipole correction) relaxed up to 6 Å on each side of the interface, and the same atoms of each slab alone, for up to three pairs of endings. The values are those of the pair with the highest work of separation less the cost of its two cuts, which is the potential's less what the bare slabs gain in DFT. Band edges are those of the unstrained bulk crystals in HSE06, plus any spin–orbit shift from r²SCAN in VASP, lined up by the atoms' potentials in each slab's middle, and followed to the interface along any field there.", "check_against_measurements": {"summary": "The barriers were compared with published measurements on 249 pairs, whatever face was measured and with a pair's two barriers related by its measured gap, and were 0.45 eV off for electrons and 0.53 for holes (root mean square), with the largest misses on wide gaps. Their differences between two substrates under one metal beat predicting none, though for electrons only narrowly without the gaps of over 5 eV, but those between two metals on one substrate didn't: they were 0.44 eV off against 0.38, though 70% of those measured at 0.2 eV or more had the right sign. The works were compared with those of 62 pairs, mostly from liquid drops on ceramics or glass and then raised by 28% (the median by which the solid metals' calculated surface energies exceed their liquids' measured surface tensions), and were 0.76 J/m² too high on average, most of all on nitrides, SiC and diamond, and their differences were worse than predicting none (1.04 against 0.54 J/m²). The dipole is unchecked. Where two metals' barriers were calculated to differ by 0.65 eV or more, the measured difference was typically a third of that, so a ranking of metals is the calculation's, and may not hold in real contacts. The 25 electron barriers that were calculated at 0.6 eV or less, with 1.5 eV or more for holes, were 0.5 eV too low on average. About a fifth of the library was added after this comparison: most of its magnets, ordered alloys and semimetals, every crystal of over 24 atoms, and those with Pr, Nd or a noble gas. Eleven electron barriers with those metals, seven of them Cr's, were then 0.77 eV off, or 0.43 without Cr on BN, which was 2.2 eV too low. Three more were stopped unfinished.", "properties": {"electron barrier": {"bar": "missed, with an error in a change of substrate of 0.63 eV, against a bar of 0.40 and 1.31 for predicting no change", "least_change_taken_as_resolved": "0.65 eV"}, "hole barrier": {"bar": "missed, with an error in a change of substrate of 0.80 eV, against a bar of 0.40 and 1.71 for predicting no change", "least_change_taken_as_resolved": "0.8 eV"}}, "failed": {"a barrier's change between two metals on one substrate": "an error of 0.44 eV, against a bar of 0.40 and 0.38 for predicting no change", "work of separation": "an error in a change of 1.04 J/m², against a bar of 0.45 and 0.54 for predicting no change"}}, "known_limit": "Against measurements of liquid metals on crystals with a gap, this method's works of separation did worse than predicting no change. They are those of ideal, clean faces, and can be many times the measured ones, above all on diamond, SiC and nitrides.", "warnings": ["r²SCAN often makes a magnetic metal's moments too large, as it may Co₂FeGa's.", "Nothing tests how far the two crystals would react in time, or whether this interface could be grown. Other faces, endings or oxygen contents can give very different values."], "caution": "Some of these results are doubtful; see the notes after them.", "substrate": {"formula": "Sc2Te3", "space_group": "Fddd", "lattice_lengths_A": [8.261, 11.688, 24.725], "face": "(001)", "cells_in_the_ending": 1, "outer_planes_before_relaxing": "ScTe₂, Sc₂Te₂ at 2.1 Å", "on_the_relaxed_bare_face": "each element's outermost atom lies at a depth of 0.0 Å for Te and 0.5 Å for Sc", "hse06_gap_eV": 0.33, "r2scan_rvv10_gap_without_spin_orbit_coupling_eV": 0.25, "spin_orbit_coupling_included": true, "bare_ionisation_energy_eV": 4.74, "bare_electron_affinity_eV": 4.41}, "film": {"formula": "Co2FeGa", "space_group": "Fm-3m", "lattice_lengths_A": [5.653, 5.653, 5.653], "face": "(110)", "cells_in_the_ending": 1, "outer_planes_before_relaxing": "Co₂FeGa, Co₂FeGa at 2.0 Å", "on_the_relaxed_bare_face": "each element's outermost atom lies at a depth of 0.0 Å for Ga, 0.0 Å for Co and 0.1 Å for Fe", "note": "The lattice lengths are the unstrained crystal's, and the bare levels the strained film's.", "bare_work_function_eV": 4.71}, "fit": "2 cells of Co₂FeGa(110) on 1 of Sc₂Te₃(001), with [1-12] along [110], in 48.3 Å² and 88 atoms; the film is strained by +3.4% and +3.3% in the plane and −3.7% along its normal", "values": {"electron_barrier_eV": 0.1, "hole_barrier_eV": 0.22, "work_of_separation_J_per_m2": 1.82, "shortest_distance_across_A": 2.54, "interface_dipole_eV": 0.2}, "standard_errors": {"electron_barrier_eV": 0.2, "hole_barrier_eV": 0.2, "interface_dipole_eV": 0.2}, "definitions": {"electron_barrier_eV": "The substrate's conduction edge less the Fermi level.", "hole_barrier_eV": "The Fermi level less the substrate's valence edge.", "work_of_separation_J_per_m2": "The energy to part the interface into two relaxed slabs, with the film still strained.", "shortest_distance_across_A": "The shortest distance between an atom of the substrate and one of the film.", "interface_dipole_eV": "How far joining raises the film's levels against the substrate's, from where a common vacuum level puts them.", "standard_errors": "Rough allowances for tied endings, a field in a slab, charge in r²SCAN's bands or a semimetal's gap on the k-mesh. They aren't statistical, and leave out the method's own error."}, "search": ["the learned potential PET-MAD, with D3's dispersion, relaxed 32 placings, and has a work of separation of 1.76 J/m² for this one", "Sc₂Te₃ ends, before relaxing and in one cell of its face, in ScTe₂, Sc₂Te₂ at 2.1 Å", "Co₂FeGa ends, before relaxing and in one cell of its face, in Co₂FeGa, Co₂FeGa at 2.0 Å", "the potential has no spin, and was given Ni in place of Co and Cr in place of Fe", "in the search, magnetic Co₂FeGa kept its bulk's structure throughout"], "other_endings": [], "bonding": "shortest distance across 2.54 Å (Co–Te, the film's atom first); contacts within 1.17 times their covalent radii and 0.7 Å of both atoms' shortest: Co–Te 8.3 per nm² at 2.54–2.58 Å, Co–Sc 4.1 per nm² at 2.63 Å, Fe–Te 8.3 per nm² at 2.91–2.92 Å, Ga–Sc 4.1 per nm² at 2.99–3.00 Å", "magnetism": ["bulk Co₂FeGa is ferromagnetic, with 1.2 µB on Co and 2.9 µB on Fe and 5.1 µB for each formula unit, which came lowest from 10 collinear starts in VASP's r²SCAN before it was relaxed, by 144 meV for each magnetic atom; longer and non-collinear orders weren't tried, and the real crystal's may differ", "in our DFT code's spheres, which differ from VASP's, its magnetic atoms nearest the interface have 1.2 to 1.4 µB on Co and 3.1 µB on Fe, against 1.7 µB on Co and 3.1 µB on Fe at the bare face; inside the slab they have 1.4 µB on Co and 3.0 µB on Fe", "with spins started as in the bulk, the joined cell has 66.2 µB, and its parts 68.2"], "moments_of_the_structures_atoms_bohr_magnetons": [-0.0, -0.0, 0.0, 0.0, -0.0, -0.0, 0.0, 0.0, -0.0, -0.0, -0.0, -0.0, 0.0, 0.0, -0.0, -0.0, 0.0, -0.0, -0.0, -0.0, -0.0, -0.0, -0.0, -0.0, 0.0, 0.0, -0.0, -0.0, -0.0, -0.0, 0.0, 0.0, 0.0, 0.01, -0.0, -0.0, 0.02, -0.1, 0.02, 0.02, 1.72, 1.72, 3.13, -0.07, 1.46, 1.46, 2.96, -0.06, 1.38, 1.38, 2.96, -0.06, 1.33, 1.33, 3.0, -0.06, 1.48, 1.48, 2.93, -0.06, 1.41, 1.41, 3.09, -0.07, 1.72, 1.72, 3.13, -0.07, 1.45, 1.45, 2.96, -0.06, 1.38, 1.38, 2.97, -0.06, 1.34, 1.34, 3.0, -0.06, 1.48, 1.48, 2.95, -0.06, 1.23, 1.23, 3.09, -0.07], "structure": {"cell_A": [[7.156, 0.0, 0.0], [2.388, 6.746, 0.0], [0.0, 0.0, 48.0]], "symbols": "Te Te Sc Sc Te Te Sc Sc Te Te Te Te Sc Sc Te Te Sc Sc Te Te Te Te Sc Sc Te Te Sc Sc Te Te Te Te Sc Sc Te Te Sc Sc Te Te Co Co Fe Ga Co Co Fe Ga Co Co Fe Ga Co Co Fe Ga Co Co Fe Ga Co Co Fe Ga Co Co Fe Ga Co Co Fe Ga Co Co Fe Ga Co Co Fe Ga Co Co Fe Ga Co Co Fe Ga", "substrate_atoms": 40, "positions_from_the_learned_potential_A": [[7.02, 4.97, 6.83], [2.53, 1.78, 6.83], [4.77, 3.38, 7.38], [3.58, 0.0, 8.88], [6.02, 1.58, 9.08], [3.52, 5.17, 9.08], [8.35, 3.37, 8.88], [4.77, 3.38, 11.07], [2.4, 1.71, 11.0], [7.15, 5.04, 11.0], [3.58, 5.06, 13.08], [5.96, 1.69, 13.08], [1.19, 3.37, 13.11], [4.77, 3.37, 15.13], [7.14, 5.08, 15.13], [2.4, 1.66, 15.13], [2.39, 6.75, 15.14], [1.19, 3.37, 17.16], [5.96, 1.69, 17.19], [3.58, 5.06, 17.19], [2.39, 1.69, 19.26], [7.16, 5.06, 19.26], [0.0, -0.0, 19.29], [8.35, 3.37, 21.31], [3.6, 5.03, 21.32], [5.95, 1.71, 21.32], [5.97, 6.75, 21.33], [0.0, -0.0, 23.34], [7.16, 5.06, 23.37], [2.39, 1.69, 23.37], [5.96, 1.7, 25.4], [3.59, 5.04, 25.4], [3.58, 0.0, 25.42], [9.54, 6.74, 27.38], [2.34, 1.75, 27.47], [7.2, 4.99, 27.47], [4.77, 3.37, 27.41], [5.96, 6.74, 29.35], [3.52, 5.02, 29.5], [6.02, 1.72, 29.5], [1.18, 0.85, 41.17], [8.34, 5.91, 41.17], [8.34, 3.38, 41.17], [5.96, 1.69, 41.17], [2.38, 4.22, 39.25], [7.15, 2.54, 39.25], [7.15, 0.01, 39.25], [7.15, 5.07, 39.25], [5.96, 4.22, 37.32], [3.57, 2.54, 37.32], [8.34, 3.38, 37.32], [5.96, 1.69, 37.32], [2.38, 4.22, 35.4], [7.15, 2.54, 35.4], [7.15, 0.01, 35.4], [2.38, 1.69, 35.4], [1.18, 0.85, 33.47], [3.57, 2.54, 33.47], [8.34, 3.38, 33.47], [5.96, 1.69, 33.47], [2.38, 4.22, 31.55], [7.15, 2.54, 31.55], [7.15, 0.01, 31.55], [2.38, 1.69, 31.55], [5.96, 4.22, 41.17], [3.57, 2.54, 41.17], [3.57, 0.01, 41.17], [3.57, 5.07, 41.17], [4.76, 0.85, 39.25], [4.76, 5.91, 39.25], [4.76, 3.38, 39.25], [2.38, 1.69, 39.25], [1.18, 0.85, 37.32], [8.34, 5.91, 37.32], [3.57, 0.01, 37.32], [3.57, 5.07, 37.32], [4.76, 0.85, 35.4], [4.76, 5.91, 35.4], [4.76, 3.38, 35.4], [7.15, 5.07, 35.4], [5.96, 4.22, 33.47], [8.34, 5.91, 33.47], [3.57, 0.01, 33.47], [3.57, 5.07, 33.47], [4.76, 0.85, 31.55], [4.76, 5.91, 31.55], [4.76, 3.38, 31.55], [7.15, 5.07, 31.55]], "relaxed_positions_A": [[7.02, 4.97, 6.83], [2.53, 1.78, 6.83], [4.77, 3.38, 7.38], [3.58, 0.0, 8.88], [6.02, 1.58, 9.08], [3.52, 5.17, 9.08], [8.35, 3.37, 8.88], [4.77, 3.38, 11.07], [2.4, 1.71, 11.0], [7.15, 5.04, 11.0], [3.58, 5.06, 13.08], [5.96, 1.69, 13.08], [1.19, 3.37, 13.11], [4.77, 3.37, 15.13], [7.14, 5.08, 15.13], [2.4, 1.66, 15.13], [2.39, 6.75, 15.14], [1.19, 3.37, 17.16], [5.96, 1.69, 17.19], [3.58, 5.06, 17.19], [2.39, 1.69, 19.26], [7.16, 5.06, 19.26], [0.0, 0.0, 19.29], [8.35, 3.37, 21.31], [3.6, 5.03, 21.32], [5.95, 1.71, 21.32], [5.97, 6.75, 21.33], [0.0, 0.0, 23.34], [7.16, 5.06, 23.37], [2.39, 1.69, 23.37], [5.96, 1.7, 25.41], [3.59, 5.05, 25.41], [3.58, 0.0, 25.43], [9.54, 6.75, 27.39], [2.35, 1.75, 27.47], [7.19, 5.0, 27.47], [4.77, 3.37, 27.4], [5.96, 6.75, 29.39], [3.52, 5.01, 29.53], [6.02, 1.73, 29.53], [1.19, 0.85, 41.3], [8.35, 5.91, 41.3], [8.34, 3.38, 41.3], [5.96, 1.69, 41.3], [2.38, 4.22, 39.38], [7.15, 2.54, 39.38], [7.15, 0.01, 39.38], [7.15, 5.07, 39.38], [5.96, 4.22, 37.45], [3.57, 2.54, 37.45], [8.34, 3.38, 37.45], [5.96, 1.69, 37.45], [2.38, 4.22, 35.5], [7.16, 2.54, 35.5], [7.15, 0.01, 35.5], [2.38, 1.69, 35.49], [1.17, 0.84, 33.51], [3.59, 2.54, 33.51], [8.35, 3.38, 33.55], [5.96, 1.69, 33.56], [2.36, 4.2, 31.64], [7.18, 2.55, 31.64], [7.15, 0.0, 31.59], [2.38, 1.69, 31.56], [5.96, 4.22, 41.3], [3.57, 2.54, 41.3], [3.57, 0.01, 41.3], [3.57, 5.07, 41.3], [4.77, 0.85, 39.38], [4.77, 5.91, 39.38], [4.77, 3.38, 39.38], [2.38, 1.69, 39.38], [1.19, 0.85, 37.45], [8.35, 5.91, 37.45], [3.57, 0.01, 37.45], [3.57, 5.07, 37.45], [4.76, 0.84, 35.49], [4.78, 5.91, 35.49], [4.77, 3.38, 35.5], [7.15, 5.06, 35.49], [5.94, 4.21, 33.51], [8.36, 5.92, 33.51], [3.57, 0.01, 33.54], [3.57, 5.06, 33.56], [4.75, 0.84, 31.59], [4.78, 5.92, 31.59], [4.77, 3.38, 31.59], [7.16, 5.06, 31.56]], "largest_force_eV_per_A": 0.033}, "notes_on_the_results": {"warnings": ["r²SCAN all but closes Sc₂Te₃'s gap, so its edges are less sure.", "The Fermi level has reached r²SCAN's own conduction band, whose carriers hold it back, so the barriers are less sure. The edges are read just behind the relaxed atoms."]}, "run_times": ["structure search with the learned potential PET-MAD and D3 (88 atoms): 161 s on 16 vCPUs (AMD EPYC).", "r²SCAN+rVV10 potentials and edges of a bulk crystal in our DFT code (20 atoms): 26 s on 16 vCPUs (Intel Xeon).", "HSE06 band edges of a bulk crystal in our DFT code (20 atoms): 36 s on 60 vCPUs (AMD EPYC).", "r²SCAN+rVV10 relaxation of a slab in our DFT code, 3 runs (40 to 88 atoms): 52 to 3,370 s each on 16 vCPUs (AMD EPYC, Intel Xeon).", "r²SCAN+rVV10 single point of a slab in our DFT code (88 atoms): 909 s on 60 vCPUs (Intel Xeon).", "r²SCAN+rVV10 single point of a slab in our DFT code, 2 runs (40 to 48 atoms): 63 to 467 s each on 16 vCPUs (AMD EPYC)."]}